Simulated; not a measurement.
{"formula": "Zr3Mn2In", "space_group": "P4/mmm", "property": "magnetic ordering temperature, exchange couplings and magnons", "method": {"name": "r²SCAN linear response, with a classical Monte Carlo", "program": "The DFT code and UppASD 6.0.2"}, "notes": ["The spins are turned slightly, with all the electrons free to relax, and the energy is mapped on E = −Σ J e·e over pairs of unit vectors, so a positive J favours parallel spins.", "The Curie–Weiss temperature is much rougher than an ordering temperature, and can have the wrong sign where couplings compete.", "A coupling's neighbours are the number of such pairs that an atom of its first site has, on average.", "An element's sites are numbered as they come in the structure.", "The remaining notes are on the crystal's structure and ground state.", "r²SCAN can give a metal moments that are too large, or that the real one lacks, and can choose the wrong order.", "r²SCAN's large moments on Mn made several metals' volumes over 5% too large in our tests."], "caution": "Some of these results are doubtful; see the notes after them.", "structure": {"cell": {"a": 3.12, "c": 12.388}, "sites": [["Zr", "1a", 0, 0, 0], ["Zr", "2g", 0, 0, 0.3161], ["Mn", "2h", 0.5, 0.5, 0.1599], ["In", "1d", 0.5, 0.5, 0.5]], "relaxed_in": "r²SCAN", "starting_structure": "a guess, made by putting other elements into a known structure and scaling its cell"}, "values": {"neel_temperature_K": 804, "mean_field_temperature_K": 1030, "curie_weiss_temperature_K": 889, "model_keeps_the_order": true, "magnon_bandwidth_meV": 283, "fastest_magnon_speed_km_per_s": 23, "slowest_magnon_speed_km_per_s": 19, "mean_spins_with_what_they_induce_μB": {"Mn": 2.68}, "chief_couplings": [{"pair": "Mn–Mn", "distance_Å": 3.12, "neighbours": 4, "spins": "parallel", "J_meV": 35.0}, {"pair": "Mn–Mn", "distance_Å": 3.96, "neighbours": 1, "spins": "parallel", "J_meV": 24.0}, {"pair": "Mn–Mn", "distance_Å": 4.41, "neighbours": 4, "spins": "parallel", "J_meV": 6.6}, {"pair": "Mn–Mn", "distance_Å": 5.93, "neighbours": 4, "spins": "parallel", "J_meV": -5.7}, {"pair": "Mn–Mn", "distance_Å": 6.24, "neighbours": 4, "spins": "parallel", "J_meV": 17.8}, {"pair": "Mn–Mn", "distance_Å": 7.39, "neighbours": 4, "spins": "parallel", "J_meV": 4.3}, {"pair": "Mn–Mn", "distance_Å": 9.51, "neighbours": 4, "spins": "opposed", "J_meV": -1.5}, {"pair": "Mn–Mn", "distance_Å": 12.48, "neighbours": 4, "spins": "parallel", "J_meV": -2.7}]}, "ground_state": {"method": "r²SCAN", "program": "dft", "energy_above_hull_meV_per_atom": 106, "magnetic_order": "antiferromagnetic"}, "notes_on_the_results": {"notes": ["In this calculation it is a metal. The moments on Zr1 (0.73 μB) and Zr2 (0.53 μB) count as induced, and not as spins. Induced moments are by Hirshfeld's partitioning.", "All of one atom's couplings add up to: Mn +267 meV. In such a sum each counts as positive where it favours this order. The model fades them out between 12 and 24 Å, and each sum is of the faded ones, though the chief couplings are given whole. In the model, parallel spins lie 19 meV per spin above this order, with the structure held.", "In the model this order is stable against every small turn, so no spiral, canting or other order lies lower.", "The magnons are from linear spin-wave theory without anisotropy. The higher magnons would be broadened by the electrons' spin flips.", "The response is on a k-mesh of 450 points, with a smearing of 0.1 eV.", "A metal's distant couplings converge slowly. In our test on 142 metals of up to 16 atoms, by the force theorem, a k-mesh 1.5 times as fine, with the couplings faded out by 36 Å, changed the mean-field temperature by a median 1%. It changed those stiffnesses and magnon speeds that we would give as values by a median 3%, and one in ten by over 14%, and it reversed the order's stability against small turns in 9 of the metals.", "The remaining notes are on the crystal's structure and ground state.", "The crystal's relaxation moved far from the starting structure."]}, "run_times": {"this_property": ["r²SCAN single point (12 atoms, 72 k-points, spin-polarised, light settings): 11 s on 4 vCPUs (AMD EPYC).", "r²SCAN single point with exchange couplings (12 atoms, 450 k-points, spin-polarised): 11 min on 16 vCPUs (Intel Xeon).", "UppASD, classical Heisenberg Monte Carlo temperature scan with the model's ground state and spin waves (4 spins and 1,876 couplings per cell, supercells of some thousands of spins): 13 min on 2 vCPUs (AMD EPYC).", "Together these used 3.4 vCPU-hours."]}}